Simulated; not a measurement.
{"material": "F-43m AlAs(111)A on I-42m Ag₂BaGeS₄(100)", "family": "junctions of semiconductors and insulators", "design": {"substrate": "Ag2BaGeS4", "film": "AlAs", "fit": 1}, "method": "One abrupt interface between two stoichiometric slabs in vacuum, at 0 K, with the film strained to the substrate. Indices are on the axes of each space group's standard setting. Each crystal was relaxed beforehand in r²SCAN+rVV10 in VASP. The learned potential PET-MAD ranked its faces and endings, and with D3 chose the arrangement, and but for magnetic metals and some other magnets set the film's thinning and inner displacements and each slab's far face, which DFT holds as they are. r²SCAN+rVV10 in our DFT code (PAW, 480 eV, dipole correction) relaxed up to 6 Å on each side of the interface, and the same atoms of each slab alone, for up to three pairs of endings. The values are those of the pair with the highest work of separation less the cost of its two cuts, which is the potential's less what the bare slabs gain in DFT. Band edges are those of the unstrained bulk crystals in HSE06, plus any spin–orbit shift from r²SCAN in VASP, lined up by the atoms' potentials in each slab's middle, and followed to the interface along any field there.", "check_against_measurements": {"summary": "The valence offsets were compared with published measurements on 103 pairs, whatever face was measured, and the conduction offsets on 40, many of them derived from measured gaps. They were 0.91 and 0.93 eV off (root mean square). Half of the valence offsets were within 0.38 eV, but 19 missed by over 1 eV, and the worst by 3.9 eV. Sorted afterwards, those with a face that is said to be made neutral by a partly filled plane, or with a warning of a field, did no better than predicting no change, and those with a gap of over 6 eV were about 1.2 eV off. The work and the dipole are unchecked. About a fifth of the library was added after this comparison: most of its magnets, ordered alloys and semimetals, every crystal of over 24 atoms, and those with Pr, Nd or a noble gas.", "properties": {"valence offset": {"bar": "missed, with a mean error in a change of 0.92 eV, against a bar of 0.35 and 1.76 for predicting no change", "least_change_taken_as_resolved": "0.95 eV"}, "conduction offset": {"bar": "missed, with a mean error in a change of 0.70 eV, against a bar of 0.35 and 1.42 for predicting no change", "least_change_taken_as_resolved": "0.95 eV"}}}, "known_limit": "Our DFT code often warns that a k-mesh, which is shifted off Γ, lacks the crystal's symmetry. For 107 bulk crystals with that warning, the HSE06 gaps were within 0.1 eV of VASP's. Its effect on the slabs is untested.", "warnings": ["Nothing tests how far the two crystals would react in time, or whether this interface could be grown. Other faces, endings or oxygen contents can give very different values."], "caution": "Some of these results are doubtful; see the notes after them.", "substrate": {"formula": "Ag2BaGeS4", "space_group": "I-42m", "lattice_lengths_A": [6.813, 6.813, 8.001], "face": "(100)", "cells_in_the_ending": 1, "outer_planes_before_relaxing": "S₂, Ag₂BaGe at 1.3 Å, S₂ at 2.6 Å", "on_the_relaxed_bare_face": "each element's outermost atom lies at a depth of 0.0 Å for S, 1.2 Å for Ge, 1.4 Å for Ag and 1.4 Å for Ba", "hse06_gap_eV": 1.63, "r2scan_rvv10_gap_without_spin_orbit_coupling_eV": 0.98, "spin_orbit_coupling_included": true, "bare_ionisation_energy_eV": 5.48, "bare_electron_affinity_eV": 3.86}, "film": {"formula": "AlAs", "space_group": "F-43m", "lattice_lengths_A": [5.667, 5.667, 5.667], "face": "(111)A", "cells_in_the_ending": 4, "outer_planes_before_relaxing": "As, Al₄ at 2.5 Å", "on_the_relaxed_bare_face": "each element's outermost atom lies at a depth of 0.0 Å for As and 1.6 Å for Al", "note": "The lattice lengths are the unstrained crystal's, and the bare levels the strained film's.", "hse06_gap_eV": 1.98, "r2scan_rvv10_gap_without_spin_orbit_coupling_eV": 1.76, "spin_orbit_coupling_included": true, "bare_ionisation_energy_eV": 5.95, "bare_electron_affinity_eV": 3.97}, "fit": "8 cells of AlAs(111)A on 2 of Ag₂BaGeS₄(100), with [10-1] along [001], in 109.0 Å² and 224 atoms; the film is strained by −0.2% and −1.8% in the plane and +0.6% along its normal", "values": {"valence_offset_eV": -0.08, "conduction_offset_eV": 0.28, "work_of_separation_J_per_m2": 0.88, "shortest_distance_across_A": 2.29, "interface_dipole_eV": 0.39, "alignment": "between types I and II, as the two valence edges are nearly level"}, "standard_errors": {}, "definitions": {"valence_offset_eV": "The film's valence edge less the substrate's.", "conduction_offset_eV": "The film's conduction edge less the substrate's.", "work_of_separation_J_per_m2": "The energy to part the interface into two relaxed slabs, with the film still strained.", "shortest_distance_across_A": "The shortest distance between an atom of the substrate and one of the film.", "interface_dipole_eV": "How far joining raises the film's levels against the substrate's, from where a common vacuum level puts them."}, "search": ["the learned potential PET-MAD, with D3's dispersion, relaxed 32 placings of 2 pairs of endings, and has a work of separation of 0.91 J/m² for this one", "Ag₂BaGeS₄ ends, before relaxing and in one cell of its face, in S₂, Ag₂BaGe at 1.3 Å, S₂ at 2.6 Å", "AlAs(111)A is made neutral by a partly filled outer plane, and ends, before relaxing and in 4 cells of its face, in As, Al₄ at 2.5 Å"], "other_endings": ["in the same DFT with AlAs ending in Al₃, As₄ at 0.8 Å, which ranks 0.20 J/m² behind: valence offset +0.98 eV, conduction offset +1.33 eV, dipole +0.44 eV and work of separation 0.47 J/m², with a bare ionisation energy of 4.94 eV for AlAs and Al–S nearest across (its joined cell's furthest atom, of Al, moved 0.87 Å)"], "bonding": "shortest distance across 2.29 Å (Al–S, the film's atom first); contacts within 1.17 times their covalent radii and 0.7 Å of both atoms' shortest: Al–S 3.7 per nm² at 2.29–2.41 Å, As–S 0.9 per nm² at 2.37 Å, As–Ag 3.7 per nm² at 2.49–2.80 Å, Al–Ag 2.8 per nm² at 2.57–2.86 Å, As–Ba 0.9 per nm² at 3.20 Å", "structure": {"cell_A": [[0.0, 8.001, 0.0], [-13.625, 0.0, 0.0], [0.0, 0.0, 60.48]], "symbols": "S S Ag Ag Ba Ge S S S S Ag Ag Ba Ge S S S S Ag Ag Ba Ge S S S S Ag Ag Ba Ge S S S S Ag Ag Ba Ge S S S S Ag Ag Ba Ge S S S S Ag Ag Ba Ge S S S S Ag Ag Ba Ge S S S S Ag Ag Ba Ge S S S S Ag Ag Ba Ge S S S S Ag Ag Ba Ge S S S S Ag Ag Ba Ge S S S S Ag Ag Ba Ge S S S S Ag Ag Ba Ge S S As As As Al Al Al Al As As As As Al Al Al Al As As As As Al Al Al Al As As As As Al Al Al Al As As As As Al Al Al Al As As As As Al Al Al Al As As As As Al Al Al Al As As As As Al Al Al Al As As As As Al Al Al Al As As As As Al Al Al Al As As As As Al Al Al Al As As As As Al Al Al Al As As As As Al Al Al Al As As As As Al Al Al Al As", "substrate_atoms": 112, "positions_from_the_learned_potential_A": [[-1.24, 5.39, 7.04], [-5.58, 2.61, 7.04], [-3.56, 2.58, 8.44], [-3.26, 5.42, 8.44], [-6.81, 8.0, 8.48], [-6.82, 4.0, 8.23], [-1.36, 2.77, 9.57], [-5.46, 5.23, 9.57], [-4.72, 1.25, 10.54], [-2.09, 6.75, 10.54], [-6.78, 6.13, 11.77], [-0.04, 1.87, 11.77], [-3.4, 4.0, 11.86], [-3.41, 0.0, 11.82], [-4.7, 6.75, 13.11], [-2.11, 1.25, 13.11], [-1.29, 5.25, 13.93], [-5.52, 2.75, 13.93], [-3.41, 2.0, 15.23], [-3.41, 6.0, 15.23], [-6.81, 0.0, 15.23], [-6.81, 4.0, 15.23], [-1.29, 2.75, 16.52], [-5.52, 5.25, 16.52], [-4.7, 1.25, 17.34], [-2.11, 6.75, 17.34], [-6.81, 6.0, 18.63], [-6.81, 2.0, 18.63], [-3.41, 4.0, 18.63], [-3.41, 0.0, 18.63], [-4.7, 6.75, 19.93], [-2.11, 1.25, 19.93], [-1.29, 5.25, 20.75], [-5.52, 2.75, 20.75], [-3.41, 2.0, 22.04], [-3.41, 6.0, 22.04], [-6.81, 0.0, 22.04], [-6.81, 4.0, 22.04], [-1.29, 2.75, 23.33], [-5.52, 5.25, 23.33], [-4.7, 1.25, 24.15], [-2.11, 6.75, 24.15], [-6.76, 6.3, 25.45], [-6.92, 1.42, 25.29], [-3.41, 4.03, 25.47], [-3.38, 0.01, 25.44], [-4.57, 6.67, 26.7], [-2.12, 1.4, 26.65], [-1.12, 5.12, 27.81], [-4.73, 3.57, 28.63], [-3.37, 2.59, 30.57], [-3.26, 5.36, 30.04], [-5.95, 0.57, 28.62], [-6.72, 4.34, 29.25], [-0.73, 2.64, 30.45], [-7.05, 6.23, 30.44], [-8.05, 5.39, 7.04], [-12.39, 2.61, 7.04], [-10.37, 2.58, 8.44], [-10.07, 5.42, 8.44], [-13.62, 8.0, 8.48], [-0.0, 4.0, 8.23], [-8.17, 2.77, 9.57], [-12.27, 5.23, 9.57], [-11.53, 1.25, 10.54], [-8.91, 6.75, 10.54], [-13.59, 6.13, 11.77], [-6.85, 1.87, 11.77], [-10.22, 4.0, 11.86], [-10.22, 0.0, 11.82], [-11.51, 6.75, 13.11], [-8.93, 1.25, 13.11], [-8.11, 5.25, 13.93], [-12.33, 2.75, 13.93], [-10.22, 2.0, 15.23], [-10.22, 6.0, 15.23], [0.0, 0.0, 15.23], [0.0, 4.0, 15.23], [-8.11, 2.75, 16.52], [-12.33, 5.25, 16.52], [-11.51, 1.25, 17.34], [-8.93, 6.75, 17.34], [0.0, 6.0, 18.63], [0.0, 2.0, 18.63], [-10.22, 4.0, 18.63], [-10.22, 0.0, 18.63], [-11.51, 6.75, 19.93], [-8.93, 1.25, 19.93], [-8.11, 5.25, 20.75], [-12.33, 2.75, 20.75], [-10.22, 2.0, 22.04], [-10.22, 6.0, 22.04], [0.0, 0.0, 22.04], [0.0, 4.0, 22.04], [-8.11, 2.75, 23.33], [-12.33, 5.25, 23.33], [-11.51, 1.25, 24.15], [-8.93, 6.75, 24.15], [-0.06, 5.97, 25.5], [-0.07, 1.51, 25.29], [-10.21, 3.94, 25.42], [-10.17, 0.02, 25.48], [-11.52, 6.76, 26.71], [-8.87, 1.24, 26.79], [-7.79, 4.74, 27.36], [-11.65, 3.06, 28.34], [-10.01, 3.49, 30.16], [-9.74, 5.93, 28.28], [-0.15, 0.16, 28.62], [-13.33, 4.19, 29.19], [-7.67, 2.6, 30.41], [-12.69, 6.04, 30.62], [-7.83, 0.44, 53.43], [-4.51, 2.39, 53.44], [-7.83, 4.35, 53.43], [-9.9, 4.83, 52.33], [-7.22, 6.4, 52.34], [-9.9, 7.96, 52.34], [-6.74, 2.4, 52.36], [-6.74, 2.39, 49.9], [-10.16, 0.41, 49.93], [-6.72, 6.39, 49.93], [-10.16, 4.37, 49.93], [-9.03, 6.39, 49.09], [-5.63, 0.41, 49.09], [-9.01, 2.39, 49.09], [-5.63, 4.38, 49.09], [-5.63, 4.39, 46.63], [-9.03, 2.39, 46.63], [-5.63, 0.38, 46.63], [-9.03, 6.39, 46.63], [-7.91, 0.38, 45.8], [-4.5, 2.38, 45.8], [-7.91, 4.38, 45.8], [-4.5, 6.39, 45.8], [-4.49, 6.39, 43.34], [-7.9, 4.39, 43.34], [-4.49, 2.39, 43.34], [-7.9, 0.38, 43.34], [-6.77, 2.38, 42.51], [-10.18, 0.38, 42.51], [-6.77, 6.39, 42.51], [-10.18, 4.38, 42.51], [-10.17, 4.39, 40.05], [-6.76, 6.39, 40.05], [-10.17, 0.38, 40.05], [-6.76, 2.39, 40.05], [-5.64, 4.38, 39.21], [-9.05, 2.38, 39.21], [-5.64, 0.38, 39.21], [-9.05, 6.39, 39.21], [-9.03, 6.39, 36.76], [-5.63, 0.38, 36.76], [-9.03, 2.39, 36.76], [-5.63, 4.39, 36.76], [-4.51, 6.38, 35.96], [-7.91, 4.38, 36.0], [-4.5, 2.39, 35.85], [-7.91, 0.38, 35.9], [-7.94, 0.34, 33.39], [-4.54, 2.35, 33.27], [-7.93, 4.39, 33.59], [-4.49, 6.39, 33.53], [-10.17, 4.56, 32.7], [-6.74, 6.3, 32.71], [-3.4, 4.47, 32.53], [-6.91, 2.43, 32.62], [-3.14, 7.92, 30.1], [-1.01, 4.44, 53.43], [-11.33, 6.39, 53.44], [-1.02, 0.34, 53.43], [-3.09, 0.82, 52.33], [-0.41, 2.4, 52.34], [-3.09, 3.96, 52.34], [-13.55, 6.4, 52.36], [-13.56, 6.39, 49.9], [-3.35, 4.41, 49.93], [-13.53, 2.39, 49.93], [-3.35, 0.37, 49.93], [-2.21, 2.39, 49.09], [-12.44, 4.41, 49.09], [-2.2, 6.39, 49.09], [-12.44, 0.38, 49.09], [-12.44, 0.38, 46.63], [-2.22, 6.39, 46.63], [-12.44, 4.39, 46.63], [-2.22, 2.39, 46.63], [-1.1, 4.38, 45.8], [-11.32, 6.39, 45.8], [-1.1, 0.38, 45.8], [-11.32, 2.38, 45.8], [-11.3, 2.39, 43.34], [-1.08, 0.38, 43.34], [-11.3, 6.39, 43.34], [-1.08, 4.39, 43.34], [-13.59, 6.39, 42.51], [-3.37, 4.38, 42.51], [-13.59, 2.38, 42.51], [-3.37, 0.38, 42.51], [-3.36, 0.38, 40.05], [-13.57, 2.39, 40.05], [-3.36, 4.39, 40.05], [-13.57, 6.39, 40.05], [-12.45, 0.38, 39.21], [-2.23, 6.39, 39.21], [-12.45, 4.38, 39.21], [-2.23, 2.38, 39.21], [-2.22, 2.39, 36.76], [-12.44, 4.39, 36.76], [-2.22, 6.39, 36.76], [-12.44, 0.38, 36.76], [-11.3, 2.38, 35.83], [-1.09, 0.38, 35.91], [-11.32, 6.39, 36.16], [-1.11, 4.39, 35.97], [-1.17, 4.38, 33.54], [-11.38, 6.33, 33.82], [-1.1, 0.38, 33.43], [-11.28, 2.35, 33.17], [-3.36, 0.27, 32.44], [-0.04, 2.43, 32.65], [-10.24, 0.09, 32.64], [-13.55, 6.32, 32.83], [-10.32, 6.23, 30.7]], "relaxed_positions_A": [[-1.24, 5.39, 7.04], [-5.58, 2.61, 7.04], [-3.56, 2.58, 8.44], [-3.26, 5.42, 8.44], [-6.81, 8.0, 8.48], [-6.82, 4.0, 8.23], [-1.36, 2.77, 9.57], [-5.46, 5.23, 9.57], [-4.72, 1.25, 10.54], [-2.09, 6.75, 10.54], [-6.78, 6.13, 11.77], [-0.04, 1.87, 11.77], [-3.4, 4.0, 11.86], [-3.41, 0.0, 11.82], [-4.7, 6.75, 13.11], [-2.11, 1.25, 13.11], [-1.29, 5.25, 13.93], [-5.52, 2.75, 13.93], [-3.41, 2.0, 15.23], [-3.41, 6.0, 15.23], [-6.81, 0.0, 15.23], [-6.81, 4.0, 15.23], [-1.29, 2.75, 16.52], [-5.52, 5.25, 16.52], [-4.7, 1.25, 17.34], [-2.11, 6.75, 17.34], [-6.81, 6.0, 18.63], [-6.81, 2.0, 18.63], [-3.41, 4.0, 18.63], [-3.41, 0.0, 18.63], [-4.7, 6.75, 19.93], [-2.11, 1.25, 19.93], [-1.29, 5.25, 20.75], [-5.52, 2.75, 20.75], [-3.41, 2.0, 22.04], [-3.41, 6.0, 22.04], [-6.81, 0.0, 22.04], [-6.81, 4.0, 22.04], [-1.29, 2.75, 23.33], [-5.52, 5.25, 23.33], [-4.7, 1.25, 24.15], [-2.11, 6.75, 24.15], [-6.75, 6.31, 25.46], [-6.89, 1.46, 25.3], [-3.4, 4.04, 25.48], [-3.36, 0.02, 25.45], [-4.56, 6.68, 26.69], [-2.1, 1.41, 26.64], [-1.08, 5.09, 27.8], [-4.91, 3.46, 28.26], [-3.4, 2.87, 30.28], [-3.23, 5.61, 30.25], [-5.97, 0.51, 28.65], [-6.72, 4.29, 29.17], [-0.65, 2.6, 30.45], [-6.94, 6.15, 30.46], [-8.05, 5.39, 7.04], [-12.39, 2.61, 7.04], [-10.37, 2.58, 8.44], [-10.07, 5.42, 8.44], [-13.62, 8.0, 8.48], [-0.0, 4.0, 8.23], [-8.17, 2.77, 9.57], [-12.27, 5.23, 9.57], [-11.53, 1.25, 10.54], [-8.91, 6.75, 10.54], [-13.59, 6.13, 11.77], [-6.85, 1.87, 11.77], [-10.22, 4.0, 11.86], [-10.22, 0.0, 11.82], [-11.51, 6.75, 13.11], [-8.93, 1.25, 13.11], [-8.11, 5.25, 13.93], [-12.33, 2.75, 13.93], [-10.22, 2.0, 15.23], [-10.22, 6.0, 15.23], [0.0, 0.0, 15.23], [0.0, 4.0, 15.23], [-8.11, 2.75, 16.52], [-12.33, 5.25, 16.52], [-11.51, 1.25, 17.34], [-8.93, 6.75, 17.34], [0.0, 6.0, 18.63], [0.0, 2.0, 18.63], [-10.22, 4.0, 18.63], [-10.22, 0.0, 18.63], [-11.51, 6.75, 19.93], [-8.93, 1.25, 19.93], [-8.11, 5.25, 20.75], [-12.33, 2.75, 20.75], [-10.22, 2.0, 22.04], [-10.22, 6.0, 22.04], [0.0, 0.0, 22.04], [0.0, 4.0, 22.04], [-8.11, 2.75, 23.33], [-12.33, 5.25, 23.33], [-11.51, 1.25, 24.15], [-8.93, 6.75, 24.15], [-0.08, 5.87, 25.51], [-0.05, 1.54, 25.28], [-10.21, 3.96, 25.45], [-10.17, 0.03, 25.47], [-11.55, 6.79, 26.68], [-8.85, 1.25, 26.78], [-7.9, 4.88, 27.39], [-11.61, 3.08, 28.3], [-9.93, 3.52, 30.08], [-9.83, 6.05, 28.32], [-0.17, 0.15, 28.63], [-13.29, 4.16, 29.2], [-7.63, 2.58, 30.43], [-12.7, 6.02, 30.66], [-7.87, 0.38, 53.49], [-4.56, 2.33, 53.5], [-7.87, 4.28, 53.5], [-9.94, 4.76, 52.4], [-7.27, 6.33, 52.41], [-9.94, 7.9, 52.4], [-6.78, 2.34, 52.42], [-6.79, 2.33, 49.96], [-10.21, 0.34, 49.99], [-6.77, 6.33, 49.99], [-10.21, 4.31, 49.99], [-9.07, 6.33, 49.16], [-5.68, 0.34, 49.16], [-9.06, 2.33, 49.16], [-5.68, 4.31, 49.16], [-5.67, 4.32, 46.7], [-9.08, 2.32, 46.7], [-5.67, 0.32, 46.7], [-9.08, 6.32, 46.7], [-7.96, 0.32, 45.86], [-4.55, 2.32, 45.86], [-7.96, 4.32, 45.86], [-4.55, 6.32, 45.86], [-4.54, 6.32, 43.41], [-7.94, 4.32, 43.41], [-4.54, 2.32, 43.41], [-7.94, 0.32, 43.41], [-6.82, 2.32, 42.57], [-10.23, 0.32, 42.57], [-6.82, 6.32, 42.57], [-10.23, 4.32, 42.57], [-10.21, 4.32, 40.12], [-6.81, 6.32, 40.12], [-10.21, 0.32, 40.12], [-6.81, 2.32, 40.12], [-5.69, 4.32, 39.28], [-9.09, 2.32, 39.28], [-5.69, 0.32, 39.28], [-9.09, 6.32, 39.28], [-9.08, 6.32, 36.83], [-5.67, 0.32, 36.83], [-9.08, 2.32, 36.83], [-5.67, 4.32, 36.83], [-4.55, 6.32, 35.98], [-7.95, 4.32, 36.04], [-4.57, 2.32, 35.92], [-7.94, 0.32, 35.94], [-7.93, 0.27, 33.41], [-4.58, 2.3, 33.44], [-7.96, 4.36, 33.61], [-4.45, 6.3, 33.55], [-10.21, 4.51, 32.75], [-6.69, 6.23, 32.74], [-3.45, 4.3, 32.45], [-6.9, 2.39, 32.68], [-3.16, 8.17, 30.15], [-1.06, 4.38, 53.49], [-11.37, 6.33, 53.5], [-1.06, 0.28, 53.5], [-3.13, 0.76, 52.4], [-0.45, 2.33, 52.41], [-3.13, 3.9, 52.4], [-13.59, 6.34, 52.42], [-13.6, 6.33, 49.96], [-3.39, 4.34, 49.99], [-13.58, 2.33, 49.99], [-3.39, 0.31, 49.99], [-2.26, 2.33, 49.16], [-12.49, 4.34, 49.16], [-2.25, 6.33, 49.16], [-12.49, 0.31, 49.16], [-12.49, 0.32, 46.7], [-2.27, 6.32, 46.7], [-12.49, 4.32, 46.7], [-2.27, 2.32, 46.7], [-1.14, 4.32, 45.86], [-11.36, 6.32, 45.86], [-1.14, 0.32, 45.86], [-11.36, 2.32, 45.86], [-11.35, 2.32, 43.41], [-1.13, 0.32, 43.41], [-11.35, 6.32, 43.41], [-1.13, 4.32, 43.41], [-13.63, 6.32, 42.57], [-3.41, 4.32, 42.57], [-13.63, 2.32, 42.57], [-3.41, 0.32, 42.57], [-3.4, 0.32, 40.12], [-13.62, 2.32, 40.12], [-3.4, 4.32, 40.12], [-13.62, 6.32, 40.12], [-12.5, 0.32, 39.28], [-2.28, 6.32, 39.28], [-12.5, 4.32, 39.28], [-2.28, 2.32, 39.28], [-2.27, 2.32, 36.83], [-12.49, 4.32, 36.83], [-2.27, 6.32, 36.83], [-12.49, 0.32, 36.83], [-11.35, 2.32, 35.89], [-1.14, 0.32, 35.95], [-11.37, 6.32, 36.2], [-1.16, 4.33, 36.0], [-1.22, 4.31, 33.58], [-11.46, 6.28, 33.85], [-1.15, 0.35, 33.47], [-11.3, 2.29, 33.24], [-3.43, 0.29, 32.5], [-0.06, 2.39, 32.67], [-10.25, 0.05, 32.73], [-13.65, 6.26, 32.86], [-10.34, 6.21, 30.75]], "largest_force_eV_per_A": 0.056}, "notes_on_the_results": {"warnings": ["The slab of AlAs carries a field, by which its levels are put 0.12 eV lower at the interface than in its middle. The values are less sure for that.", "Alone, the slab of AlAs has states deep in its gap, as a face that isn't fully reconstructed does. Its bare levels, the dipole and the work may therefore be far from a real surface's, and so may the line-up where the crystals hardly bond.", "The joined cell has rearranged, moving an atom of Ag in Ag₂BaGeS₄ by 2.0 Å and an atom of As in AlAs by 2.0 Å, and another search could end elsewhere.", "The crystals have begun to react or mix, and the values include that. These atoms have lost at least half of their shortest bonds to their own crystal, and are bonded to the other: 1 Ag of Ag₂BaGeS₄ (from S to As).", "Alone, the slab of AlAs has rearranged, moving an atom of As by 2.4 Å. Its bare levels are that slab's, and the work is measured against it."]}, "run_times": ["structure search with the learned potential PET-MAD and D3 (224 atoms): 729 s on 16 vCPUs (AMD EPYC).", "r²SCAN+rVV10 potentials and edges of a bulk crystal in our DFT code, 2 runs (2 to 8 atoms): 4 to 5 s each on 16 vCPUs (AMD EPYC).", "HSE06 band edges of a bulk crystal in our DFT code, 2 runs (2 to 8 atoms): 6 to 12 s each on 16 vCPUs (AMD EPYC).", "r²SCAN+rVV10 relaxation of a slab in our DFT code, 5 runs (112 to 224 atoms): 57 to 836 s each on 16 vCPUs (AMD EPYC).", "r²SCAN+rVV10 single point of a slab in our DFT code, 5 runs (112 to 224 atoms): 80 to 472 s each on 16 vCPUs (AMD EPYC, Intel Xeon)."]}